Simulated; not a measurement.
{"formula": "Ba8Pd4Sc3O18", "space_group": "Pm-3m", "property": "magnetocrystalline anisotropy and orbital moments", "method": {"name": "r²SCAN with spin–orbit coupling, by second variation with a local stand-in for r²SCAN's exchange–correlation kernel in the spins' response", "program": "dft", "known_error": "On 20 ferromagnetic metals in our tests, given their measured structures and orders, it had the measured easy direction for 15 and the anisotropy constant within a factor of two for 10, but another order can reverse its sign."}, "notes": ["These values belong to the calculated collinear order, which may well not be the real one, and another order would have others.", "The finest k-mesh has 125 points, with 289 empty bands and a smearing of 0.1 eV.", "By its cubic symmetry the crystal has no anisotropy of second order.", "An element's sites are numbered as they come in the structure.", "The remaining notes are on the crystal's structure and ground state.", "Without a U, r²SCAN can turn an insulating oxide or halide with moments into a metal.", "r²SCAN can give a metal moments that are too large, or that the real one lacks, and can choose the wrong order."], "values": {"anisotropy_constant_MJ_per_m3": null}, "structure": {"cell": {"a": 8.175}, "sites": [["Ba", "8g", 0.2376, 0.2376, 0.2376], ["Pd", "1a", 0, 0, 0], ["Pd", "3c", 0, 0.5, 0.5], ["Sc", "3d", 0.5, 0, 0], ["O", "6e", 0.2437, 0, 0], ["O", "12h", 0.2551, 0.5, 0]], "relaxed_in": "r²SCAN", "starting_structure": "a guess, made by putting other elements into another crystal's structure, and relaxing or resizing it with learned potentials"}, "ground_state": {"method": "r²SCAN", "program": "dft", "energy_above_hull_meV_per_atom": 11, "magnetic_order": "ferromagnetic"}, "notes_on_the_results": {"notes": ["None of the figures below is given as a value, since it is an oxide or a halide that comes out as a metal, which is often false and then spoils the anisotropy.", "Spin–orbit coupling is added to the collinear state by second variation. In r²SCAN the spin moments within atomic spheres are Pd2 0.12, O2 0.05 μB.", "Orbital moments within atomic spheres, in second variation, with the spins along a, and positive where parallel to the atom's spin: Pd2 0.038; O2 0.004 μB.", "The remaining notes are on the crystal's structure and ground state.", "The ground state's Fermi level lies about 0.1 eV below a gap of about 1.0 eV, with 1 hole between them for every 33 atoms."]}, "run_times": {"this_property": ["r²SCAN single point with force-theorem magnetic anisotropy (33 atoms, 5×5×5 k-mesh, spin-polarised): 78 s on 16 vCPUs (AMD EPYC)."]}}